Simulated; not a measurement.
{"formula": "GdOs3O9", "space_group": "P2_1/m", "property": "a calculation that gave no result", "of": {"calculation": "the spins' linear response", "settings": {"transition": "Néel", "functional": "r2SCAN"}}, "method": {"name": "the spins' linear response, for the crystal as relaxed in r²SCAN", "program": "dft"}, "notes": ["The remaining notes are on the crystal's structure and ground state.", "The ground state's two gaps alone don't show whether spin–orbit coupling has inverted the bands.", "With spin–orbit coupling a gap in r²SCAN is usually too narrow, unless the bands are inverted, so it needn't be nearer the real one than the gap without.", "The magnetic orders were compared without spin–orbit coupling, which is strong on Os, and can change which is lowest.", "r²SCAN can choose the wrong magnetic order, or give one to a crystal that really has none."], "caution": "The crystal's structure or ground state is in some doubt; see the notes after the results.", "structure": {"cell": {"a": 5.257, "b": 7.361, "c": 8.052, "beta": 94.27}, "sites": [["Gd", "2e", 0.0322, 0.25, 0.4285], ["Os", "2a", 0, 0, 0], ["Os", "4f", 0.466, 0.0044, 0.6931], ["O", "2e", 0.0917, 0.25, 0.9883], ["O", "2e", 0.3422, 0.25, 0.6633], ["O", "2e", 0.4208, 0.25, 0.3079], ["O", "4f", 0.1555, 0.5598, 0.79], ["O", "4f", 0.2592, 0.5404, 0.4704], ["O", "4f", 0.3105, 0.55, 0.1242]], "relaxed_in": "r²SCAN", "starting_structure": "a guess, made by putting other elements into another crystal's structure, and relaxing or resizing it with learned potentials"}, "ground_state": {"method": "r²SCAN", "program": "dft", "energy_above_hull_meV_per_atom": 0, "magnetic_order": "antiferromagnetic", "kind_of_order_is_decided_in_this_method": false}, "notes_on_the_results": {"notes": ["The calculation in r²SCAN gave no ordering temperature. The order doesn't hold on the finer mesh, since some of its spins turn over, so there are no values.", "The remaining notes are on the crystal's structure and ground state.", "The magnetic order is undecided, since the lowest states are too close to rank with confidence.", "Without a U, the gap in r²SCAN of a compound with moments on an open d shell can be several times too narrow."]}, "run_times": {"this_calculation": ["r²SCAN single point (26 atoms, 54 k-points, spin-polarised, light settings): 20 s on 16 vCPUs (Intel Xeon).", "r²SCAN single point with exchange couplings (26 atoms, 96 k-points, spin-polarised): 59 min on 32 vCPUs (Intel Xeon).", "Together these used 31 vCPU-hours."]}}